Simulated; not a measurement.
{"formula": "Ta4Pd2N", "space_group": "Fd-3m", "property": "Bader charges", "method": {"name": "r²SCAN, with Bader's analysis of the density", "program": "our DFT code", "known_error": "In our tests on over 100 crystals, our DFT code's and VASP's mean charges of an element differed by 0.01 e in the median, and by about 0.3 e at most, in perchlorates, where our DFT code's match a calculation with all the electrons."}, "notes": ["A Bader charge is not an oxidation state: in a salt it's usually smaller, and in an alloy it also counts how the atoms share the space.", "Our own script averages the atoms' charges, and gives any maximum of the density on a bond between two like atoms of a non-metal or metalloid to those atoms.", "Electrons between the atoms, as in an electride, count as an atom's unless the density has a maximum there.", "The values leave out spin–orbit coupling."], "values": {"mean_charges_e": {"Ta": 1.09, "Pd": -1.24, "N": -1.9}, "mean_basin_volumes_Å3": {"Ta": 14.8, "Pd": 17.7, "N": 10.4}}, "structure": {"origin_choice": 2, "cell": {"a": 11.894}, "sites": [["Ta", "16c", 0, 0, 0], ["Ta", "48f", 0.4458, 0.125, 0.125], ["Pd", "32e", 0.2086, 0.2086, 0.2086], ["N", "16d", 0.5, 0.5, 0.5]], "relaxed_in": "r²SCAN", "starting_structure": "a guess, made by putting other elements into another crystal's structure, and relaxing or resizing it with learned potentials"}, "ground_state": {"method": "r²SCAN", "program": "our DFT code", "energy_above_hull_meV_per_atom": 40, "magnetic_order": "none"}, "run_times": {"this_property": ["Our DFT code, r²SCAN single point with Bader charges (28 atoms, 6×6×6 k-mesh): 26 s on 16 vCPUs (AMD EPYC)."]}}